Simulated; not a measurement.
{"formula": "Sr11Ir4O24", "space_group": "I4_1/a", "property": "Bader charges", "method": {"name": "r²SCAN, with Bader's analysis of the density", "program": "our DFT code", "known_error": "In our tests on over 100 crystals, our DFT code's and VASP's mean charges of an element differed by 0.01 e in the median, and by about 0.3 e at most, in perchlorates, where our DFT code's match a calculation with all the electrons."}, "notes": ["Sites are numbered by element in the order of the structure's list, and are given only where an element's atoms differ by 0.05 e or more.", "A Bader charge is not an oxidation state: in a salt it's usually smaller, and in an alloy it also counts how the atoms share the space.", "Our own script averages the atoms' charges, and gives any maximum of the density on a bond between two like atoms of a non-metal or metalloid to those atoms.", "Electrons between the atoms, as in an electride, count as an atom's unless the density has a maximum there.", "The values leave out spin–orbit coupling.", "The remaining notes are on the crystal's structure and ground state.", "Without a U, r²SCAN can turn an insulating oxide or halide with moments into a metal.", "The magnetic orders were compared without spin–orbit coupling, which is strong on Ir, and can change which is lowest.", "r²SCAN can give a metal moments that are too large, or that the real one lacks, and can choose the wrong order."], "caution": "The crystal's structure or ground state is in some doubt; see the notes after the results.", "structure": {"origin_choice": 2, "cell": {"a": 11.691, "c": 16.074}, "sites": [["Sr", "4a", 0, 0.25, 0.125], ["Sr", "8e", 0, 0.25, 0.3622], ["Sr", "16f", 0.0261, 0.0383, 0.7182], ["Sr", "16f", 0.2058, 0.014, 0.1367], ["Ir", "8c", 0, 0, 0], ["Ir", "8d", 0, 0, 0.5], ["O", "16f", 0.0121, 0.4753, 0.1183], ["O", "16f", 0.0785, 0.4229, 0.5864], ["O", "16f", 0.0957, 0.1269, 0.4772], ["O", "16f", 0.1061, 0.4346, 0.4221], ["O", "16f", 0.1135, 0.1166, 0.998], ["O", "16f", 0.1207, 0.3856, 0.9815]], "relaxed_in": "r²SCAN", "starting_structure": "a guess, made by putting other elements into another crystal's structure, and relaxing or resizing it with learned potentials"}, "values": {"mean_charges_e": {"Sr": 1.63, "Ir": 2.34, "O": -1.14}, "charges_of_unlike_sites_e": {"Ir1": 2.23, "Ir2": 2.44, "O1": -1.15, "O2": -1.08, "O3": -1.11, "O4": -1.13, "O5": -1.14, "O6": -1.2}, "mean_basin_volumes_Å3": {"Sr": 16.1, "Ir": 10.2, "O": 13.8}}, "ground_state": {"method": "r²SCAN", "program": "our DFT code", "energy_above_hull_meV_per_atom": 0, "magnetic_order": "ferrimagnetic", "kind_of_order_is_decided_in_this_method": false}, "notes_on_the_results": {"notes": ["The remaining notes are on the crystal's structure and ground state.", "The magnetic order is undecided, since the lowest states are too close to rank with confidence.", "In its magnetic order, a distortion shifts atoms by up to 0.02 Å, which is averaged out in the structure that is given."]}, "run_times": {"this_property": ["Our DFT code, r²SCAN single point with Bader charges (78 atoms, 90 k-points, spin-polarised): 25 min on 16 vCPUs (AMD EPYC)."]}}